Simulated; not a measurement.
{"series": "Wet etching by OH⁻, with 3 further water molecules: Si–SiH₃, with F or SiH₃ on the centre", "what_changes": "the number of SiH₃ groups on the centre", "about": "These values are gathered from the members' own records, and the series may have further members that aren't given here. A pair of members is compared in the methods that have both. The methods disagree on it if two put it in opposite orders, each by more than any stated margin, and it's otherwise too close to tell if one is within that margin. Signs are counted likewise. A percentage is null where the mean size is within the margin. Agreement between methods doesn't show that they're right.", "quantities": [{"quantity": "the free-energy barrier at 25 °C, in kJ/mol, as the largest rise from the separate reactants, their complex or an intermediate", "methods_and_checks": ["Each cluster is a free molecule, whose name gives the bond that breaks after a dash, or as atoms 1 and 2 of its SMILES, and one step's rate isn't a film's etch rate. The functionals' values are def2-TZVPD single points by PySCF 2.15.1, in SMD water unless another continuum is named, on B3LYP-D4's structures, which a learned potential proposed, and with B3LYP-D4's vibrations. Any CCSD(T) is Psi4 1.11's DLPNO, with MP2's correction to the basis limit and ωB97M-V's solvation. The separate reactants are the cluster alone, and the etchant with its waters, each at 1 mol/L but for water, which is pure. Every method's barrier is along the path whose top is the lowest found by ωB97M-V, though it may start from a minimum beside that path, and every method's highest free energy is on that same path, which needn't be the lowest by the other methods. These calculations missed their check against measurements. ωB97M-V's barriers are 13 kJ/mol (17%) off on average for molecules in water, and order 49 of 53 clearly different pairs rightly, but its differences are about as far off as the measured ones are large. Against films' etch rates it's 27 kJ/mol (30%) off for Si, Ge and their compounds, and 44 (54%) too low for metals' oxides. It orders only 24 of 35 clear pairs of films rightly, and wrongly makes nitride faster than silica in dilute HF, and Ge slower than Si in H₂O₂.", "Water's own path also runs in such a bath, so a barrier above water's doesn't mean that this etchant slows the step."], "members": [{"member": "SiF₃–SiH₃", "note": "Associative.", "ωB97M-V": 72.4, "PBE0-D3(BJ)": 71.6, "r²SCAN-D4": 68.3, "LC-ωPBE-D3(BJ)": 91.6, "CCSD(T)": 76.0, "ωB97M-V in C-PCM": 67.6}, {"member": "Si(SiH₃)F₂–SiH₃", "note": "Associative.", "ωB97M-V": 43.4, "PBE0-D3(BJ)": 41.2, "r²SCAN-D4": 40.4, "LC-ωPBE-D3(BJ)": 59.8, "CCSD(T)": 44.6, "ωB97M-V in C-PCM": 39.7}, {"member": "Si(SiH₃)₂F–SiH₃", "note": "Associative. Its record lists a doubt.", "ωB97M-V": 26.2, "PBE0-D3(BJ)": 24.2, "r²SCAN-D4": 24.0, "LC-ωPBE-D3(BJ)": 41.1, "CCSD(T)": 26.9, "ωB97M-V in C-PCM": 23.8}, {"member": "Si(SiH₃)₃–SiH₃", "note": "Associative.", "ωB97M-V": 57.7, "PBE0-D3(BJ)": 63.3, "r²SCAN-D4": 54.1, "LC-ωPBE-D3(BJ)": 77.0, "ωB97M-V in C-PCM": 51.6}], "agreement": {"margin": 4.0, "all methods": {"on_each_member's_sign": {"agree": 4, "disagree": 0}, "on_each_pair's_order": {"agree": 6, "disagree": 0}}, "PBE0-D3(BJ) against ωB97M-V": {"on_each_member's_sign": {"agree": 4, "disagree": 0}, "on_each_pair's_order": {"agree": 6, "disagree": 0}, "mean_difference": 0.15, "mean_absolute_difference_as_percent_of_the_mean_size": 5.3, "mean_absolute_difference_in_changes_between_members_as_percent_of_their_mean_size": 16.1}, "r²SCAN-D4 against ωB97M-V": {"on_each_member's_sign": {"agree": 4, "disagree": 0}, "on_each_pair's_order": {"agree": 6, "disagree": 0}, "mean_difference": -3.23, "mean_absolute_difference_as_percent_of_the_mean_size": 6.5, "mean_absolute_difference_in_changes_between_members_as_percent_of_their_mean_size": 4.1}, "LC-ωPBE-D3(BJ) against ωB97M-V": {"on_each_member's_sign": {"agree": 4, "disagree": 0}, "on_each_pair's_order": {"agree": 6, "disagree": 0}, "mean_difference": 17.4, "mean_absolute_difference_as_percent_of_the_mean_size": 35.0, "mean_absolute_difference_in_changes_between_members_as_percent_of_their_mean_size": 10.5}, "ωB97M-V in C-PCM against ωB97M-V": {"on_each_member's_sign": {"agree": 4, "disagree": 0}, "on_each_pair's_order": {"agree": 6, "disagree": 0}, "mean_difference": -4.25, "mean_absolute_difference_as_percent_of_the_mean_size": 8.5, "mean_absolute_difference_in_changes_between_members_as_percent_of_their_mean_size": 8.0}, "CCSD(T) against ωB97M-V": {"on_each_member's_sign": {"agree": 3, "disagree": 0}, "on_each_pair's_order": {"agree": 3, "disagree": 0}, "mean_difference": 1.83, "mean_absolute_difference_as_percent_of_the_mean_size": 3.9, "mean_absolute_difference_in_changes_between_members_as_percent_of_their_mean_size": 6.3}}}, {"quantity": "the path's highest free energy above the separate reactants at 25 °C, in kJ/mol", "methods_and_checks": ["Each cluster is a free molecule, whose name gives the bond that breaks after a dash, or as atoms 1 and 2 of its SMILES, and one step's rate isn't a film's etch rate. The functionals' values are def2-TZVPD single points by PySCF 2.15.1, in SMD water unless another continuum is named, on B3LYP-D4's structures, which a learned potential proposed, and with B3LYP-D4's vibrations. Any CCSD(T) is Psi4 1.11's DLPNO, with MP2's correction to the basis limit and ωB97M-V's solvation. The separate reactants are the cluster alone, and the etchant with its waters, each at 1 mol/L but for water, which is pure. Every method's barrier is along the path whose top is the lowest found by ωB97M-V, though it may start from a minimum beside that path, and every method's highest free energy is on that same path, which needn't be the lowest by the other methods. These calculations missed their check against measurements. ωB97M-V's barriers are 13 kJ/mol (17%) off on average for molecules in water, and order 49 of 53 clearly different pairs rightly, but its differences are about as far off as the measured ones are large. Against films' etch rates it's 27 kJ/mol (30%) off for Si, Ge and their compounds, and 44 (54%) too low for metals' oxides. It orders only 24 of 35 clear pairs of films rightly, and wrongly makes nitride faster than silica in dilute HF, and Ge slower than Si in H₂O₂.", "Water's own path also runs in such a bath, so a barrier above water's doesn't mean that this etchant slows the step."], "members": [{"member": "SiF₃–SiH₃", "ωB97M-V": 41.1, "PBE0-D3(BJ)": 43.8, "r²SCAN-D4": 37.4, "LC-ωPBE-D3(BJ)": 45.7, "CCSD(T)": 45.8, "ωB97M-V in C-PCM": 44.5}, {"member": "Si(SiH₃)F₂–SiH₃", "ωB97M-V": 31.5, "PBE0-D3(BJ)": 37.3, "r²SCAN-D4": 28.7, "LC-ωPBE-D3(BJ)": 35.5, "CCSD(T)": 40.5, "ωB97M-V in C-PCM": 31.9}, {"member": "Si(SiH₃)₂F–SiH₃", "ωB97M-V": 16.3, "PBE0-D3(BJ)": 22.3, "r²SCAN-D4": 19.1, "LC-ωPBE-D3(BJ)": 33.9, "CCSD(T)": 26.9, "ωB97M-V in C-PCM": 15.7}, {"member": "Si(SiH₃)₃–SiH₃", "ωB97M-V": 57.7, "PBE0-D3(BJ)": 63.3, "r²SCAN-D4": 54.1, "LC-ωPBE-D3(BJ)": 77.0, "ωB97M-V in C-PCM": 51.6}], "agreement": {"margin": 4.0, "all methods": {"on_each_member's_sign": {"agree": 4, "disagree": 0}, "on_each_pair's_order": {"agree": 5, "disagree": 0, "too_close_to_tell": 1}}, "PBE0-D3(BJ) against ωB97M-V": {"on_each_member's_sign": {"agree": 4, "disagree": 0}, "on_each_pair's_order": {"agree": 6, "disagree": 0}, "mean_difference": 5.02, "mean_absolute_difference_as_percent_of_the_mean_size": 13.7, "mean_absolute_difference_in_changes_between_members_as_percent_of_their_mean_size": 7.5}, "r²SCAN-D4 against ωB97M-V": {"on_each_member's_sign": {"agree": 4, "disagree": 0}, "on_each_pair's_order": {"agree": 6, "disagree": 0}, "mean_difference": -1.83, "mean_absolute_difference_as_percent_of_the_mean_size": 8.8, "mean_absolute_difference_in_changes_between_members_as_percent_of_their_mean_size": 15.2}, "LC-ωPBE-D3(BJ) against ωB97M-V": {"on_each_member's_sign": {"agree": 4, "disagree": 0}, "on_each_pair's_order": {"agree": 5, "disagree": 0, "too_close_to_tell": 1}, "mean_difference": 11.4, "mean_absolute_difference_as_percent_of_the_mean_size": 31.0, "mean_absolute_difference_in_changes_between_members_as_percent_of_their_mean_size": 44.0}, "ωB97M-V in C-PCM against ωB97M-V": {"on_each_member's_sign": {"agree": 4, "disagree": 0}, "on_each_pair's_order": {"agree": 6, "disagree": 0}, "mean_difference": -0.725, "mean_absolute_difference_as_percent_of_the_mean_size": 7.2, "mean_absolute_difference_in_changes_between_members_as_percent_of_their_mean_size": 22.0}, "CCSD(T) against ωB97M-V": {"on_each_member's_sign": {"agree": 3, "disagree": 0}, "on_each_pair's_order": {"agree": 3, "disagree": 0}, "mean_difference": 8.1, "mean_absolute_difference_as_percent_of_the_mean_size": 27.3, "mean_absolute_difference_in_changes_between_members_as_percent_of_their_mean_size": 23.8}}}]}